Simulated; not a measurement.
{"formula": "Mg5Ir6Si", "space_group": "Immm", "property": "Bader charges", "method": {"name": "r²SCAN, with Bader's analysis of the density", "program": "our DFT code", "known_error": "In our tests on over 100 crystals, our DFT code's and VASP's mean charges of an element differed by 0.01 e in the median, and by about 0.3 e at most, in perchlorates, where our DFT code's match a calculation with all the electrons."}, "notes": ["Sites are numbered by element in the order of the structure's list, and are given only where an element's atoms differ by 0.05 e or more.", "A Bader charge is not an oxidation state: in a salt it's usually smaller, and in an alloy it also counts how the atoms share the space.", "Our own script averages the atoms' charges, and gives any maximum of the density on a bond between two like atoms of a non-metal or metalloid to those atoms.", "Electrons between the atoms, as in an electride, count as an atom's unless the density has a maximum there.", "The values leave out spin–orbit coupling."], "structure": {"cell": {"a": 4.314, "b": 6.161, "c": 12.906}, "sites": [["Mg", "2a", 0, 0, 0], ["Mg", "4i", 0, 0, 0.3238], ["Mg", "4j", 0.5, 0, 0.1645], ["Ir", "4h", 0, 0.2286, 0.5], ["Ir", "8l", 0, 0.2612, 0.1587], ["Si", "2d", 0.5, 0, 0.5]], "relaxed_in": "r²SCAN", "starting_structure": "a guess, made by putting other elements into another crystal's structure, and relaxing or resizing it with learned potentials"}, "values": {"mean_charges_e": {"Mg": 1.62, "Ir": -1.54, "Si": 1.14}, "charges_of_unlike_sites_e": {"Ir1": -1.33, "Ir2": -1.64}, "mean_basin_volumes_Å3": {"Mg": 4.7, "Ir": 23.1, "Si": 9.2}}, "ground_state": {"method": "r²SCAN", "program": "our DFT code", "energy_above_hull_meV_per_atom": 31, "magnetic_order": "none"}, "repeats": [{"of": "Bader's analysis", "report": ["The program critic2 divided VASP's r²SCAN density of our DFT code's structure among the atoms by Bader's method.", "Bader charges, in e, as each element's mean: Mg +1.56, Ir −1.50 and Si +1.18.", "Where an element's atoms differ, their charges by site are: Ir1 −1.31 and Ir2 −1.59."]}], "notes_on_the_results": {"notes": ["The remaining notes are on the crystal's structure and ground state.", "Spin–orbit coupling takes the ground state's density of states at the Fermi level from 0.39 to 0.51 per eV per atom."]}, "run_times": {"this_property": ["Our DFT code, r²SCAN single point with Bader charges (12 atoms, 540 k-points): 10 s on 16 vCPUs (AMD EPYC)."]}}